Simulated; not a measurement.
{"material": "Fd-3m LiZn(110) on Fd-3m Mg₂GeO₄(110)", "family": "metals on semiconductors and insulators", "design": {"substrate": "Mg2GeO4", "film": "LiZn", "fit": 1}, "method": "One abrupt interface between two stoichiometric slabs in vacuum, at 0 K, with the film strained to the substrate. Indices are on the axes of each space group's standard setting. Each crystal was relaxed beforehand in r²SCAN+rVV10 in VASP. The learned potential PET-MAD ranked its faces and endings, and with D3 chose the arrangement, and but for magnetic metals and some other magnets set the film's thinning and inner displacements and each slab's far face, which DFT holds as they are. r²SCAN+rVV10 in our DFT code (PAW, 480 eV, dipole correction) relaxed up to 6 Å on each side of the interface, and the same atoms of each slab alone, for up to three pairs of endings. The values are those of the pair with the highest work of separation less the cost of its two cuts, which is the potential's less what the bare slabs gain in DFT. Band edges are those of the unstrained bulk crystals in HSE06, plus any spin–orbit shift from r²SCAN in VASP, lined up by the atoms' potentials in each slab's middle, and followed to the interface along any field there.", "check_against_measurements": {"summary": "The barriers were compared with published measurements on 249 pairs, whatever face was measured and with a pair's two barriers related by its measured gap, and were 0.45 eV off for electrons and 0.53 for holes (root mean square), with the largest misses on wide gaps. Their differences between two substrates under one metal beat predicting none, though for electrons only narrowly without the gaps of over 5 eV, but those between two metals on one substrate didn't: they were 0.44 eV off against 0.38, though 70% of those measured at 0.2 eV or more had the right sign. The works were compared with those of 62 pairs, mostly from liquid drops on ceramics or glass and then raised by 28% (the median by which the solid metals' calculated surface energies exceed their liquids' measured surface tensions), and were 0.76 J/m² too high on average, most of all on nitrides, SiC and diamond, and their differences were worse than predicting none (1.04 against 0.54 J/m²). The dipole is unchecked. Where two metals' barriers were calculated to differ by 0.65 eV or more, the measured difference was typically a third of that, so a ranking of metals is the calculation's, and may not hold in real contacts. The 25 electron barriers that were calculated at 0.6 eV or less, with 1.5 eV or more for holes, were 0.5 eV too low on average. About a fifth of the library was added after this comparison: most of its magnets, ordered alloys and semimetals, every crystal of over 24 atoms, and those with Pr, Nd or a noble gas. Eleven electron barriers with those metals, seven of them Cr's, were then 0.77 eV off, or 0.43 without Cr on BN, which was 2.2 eV too low. Three more were stopped unfinished.", "properties": {"electron barrier": {"bar": "missed, with an error in a change of substrate of 0.63 eV, against a bar of 0.40 and 1.31 for predicting no change", "least_change_taken_as_resolved": "0.65 eV"}, "hole barrier": {"bar": "missed, with an error in a change of substrate of 0.80 eV, against a bar of 0.40 and 1.71 for predicting no change", "least_change_taken_as_resolved": "0.8 eV"}}, "failed": {"a barrier's change between two metals on one substrate": "an error of 0.44 eV, against a bar of 0.40 and 0.38 for predicting no change", "work of separation": "an error in a change of 1.04 J/m², against a bar of 0.45 and 0.54 for predicting no change"}}, "known_limit": "Against measurements of liquid metals on crystals with a gap, this method's works of separation did worse than predicting no change. They are those of ideal, clean faces, and can be many times the measured ones, above all on diamond, SiC and nitrides. Our DFT code often warns that a k-mesh, which is shifted off Γ, lacks the crystal's symmetry. For 107 bulk crystals with that warning, the HSE06 gaps were within 0.1 eV of VASP's. Its effect on the slabs is untested.", "warnings": ["Nothing tests how far the two crystals would react in time, or whether this interface could be grown. Other faces, endings or oxygen contents can give very different values."], "caution": "Some of these results are doubtful; see the notes after them.", "substrate": {"formula": "Mg2GeO4", "space_group": "Fd-3m", "lattice_lengths_A": [8.221, 8.221, 8.221], "face": "(110)", "cells_in_the_ending": 1, "outer_planes_before_relaxing": "MgO₂, Mg₂Ge₂O₄ at 1.5 Å, Mg₂O₄ at 2.9 Å (the cut goes through a plane of Mg₂O₄, and leaves it partly filled, with MgO₂)", "on_the_relaxed_bare_face": "each element's outermost atom lies at a depth of 0.0 Å for Mg, 0.0 Å for O and 1.4 Å for Ge", "hse06_gap_eV": 5.25, "r2scan_rvv10_gap_without_spin_orbit_coupling_eV": 4.12, "spin_orbit_coupling_included": true, "bare_ionisation_energy_eV": 8.78, "bare_electron_affinity_eV": 3.53}, "film": {"formula": "LiZn", "space_group": "Fd-3m", "lattice_lengths_A": [6.076, 6.076, 6.076], "face": "(110)", "cells_in_the_ending": 1, "outer_planes_before_relaxing": "Li₂Zn₂, Li₂Zn₂ at 2.1 Å", "on_the_relaxed_bare_face": "each element's outermost atom lies at a depth of 0.0 Å for Li and 0.2 Å for Zn", "note": "The lattice lengths are the unstrained crystal's, and the bare levels the strained film's.", "bare_work_function_eV": 4.14}, "fit": "2 cells of LiZn(110) on 1 of Mg₂GeO₄(110), with [001] along [1-10], in 47.8 Å² and 146 atoms; the film is strained by −4.3% and −4.3% in the plane and +1.2% along its normal", "values": {"electron_barrier_eV": 0.9, "hole_barrier_eV": 4.35, "work_of_separation_J_per_m2": 2.74, "shortest_distance_across_A": 1.9, "interface_dipole_eV": -0.29}, "standard_errors": {}, "definitions": {"electron_barrier_eV": "The substrate's conduction edge less the Fermi level.", "hole_barrier_eV": "The Fermi level less the substrate's valence edge.", "work_of_separation_J_per_m2": "The energy to part the interface into two relaxed slabs, with the film still strained.", "shortest_distance_across_A": "The shortest distance between an atom of the substrate and one of the film.", "interface_dipole_eV": "How far joining raises the film's levels against the substrate's, from where a common vacuum level puts them."}, "search": ["the learned potential PET-MAD, with D3's dispersion, relaxed 32 placings of 2 pairs of endings, and has a work of separation of 2.80 J/m² for this one", "Mg₂GeO₄ ends, before relaxing and in one cell of its face, in MgO₂, Mg₂Ge₂O₄ at 1.5 Å, Mg₂O₄ at 2.9 Å (the cut goes through a plane of Mg₂O₄, and leaves it partly filled, with MgO₂)", "LiZn ends, before relaxing and in one cell of its face, in Li₂Zn₂, Li₂Zn₂ at 2.1 Å"], "other_endings": ["in the same DFT with Mg₂GeO₄ ending in another arrangement of the same planes, which ranks 0.71 J/m² behind: electron barrier 0.27 eV, hole barrier 4.98 eV, dipole +1.23 eV and work of separation 2.01 J/m², with a bare ionisation energy of 7.90 eV for Mg₂GeO₄ and Li–O nearest across (its joined cell's furthest atom, of Li, moved 2.52 Å; less sure, for charge in r²SCAN's own bands, a rearranged joined cell and a rearranged bare slab)"], "bonding": "shortest distance across 1.90 Å (Li–O, the film's atom first); contacts within 1.17 times their covalent radii and 0.7 Å of both atoms' shortest: Li–O 10.5 per nm² at 1.90–1.91 Å, Zn–O 2.1 per nm² at 2.19 Å, Li–Ge 2.1 per nm² at 2.57 Å, Li–Mg 2.1 per nm² at 2.58 Å, Zn–Ge 2.1 per nm² at 2.83 Å", "structure": {"cell_A": [[5.813, 0.0, 0.0], [0.0, 8.221, 0.0], [0.0, 0.0, 46.08]], "symbols": "O Mg O Mg Mg Ge Ge O O O O O O Mg Mg O O Mg Mg Ge Ge O O O O O O Mg Mg O O Mg Mg Ge Ge O O O O O O Mg Mg O O Mg Mg Ge Ge O O O O O O Mg Mg O O Mg Mg Ge Ge O O O O O O Mg Mg O O Mg Mg Ge Ge O O O O O O Mg Mg O O Mg Mg Ge Ge O O O O O Mg O Li Li Zn Zn Li Li Zn Zn Li Li Zn Zn Li Li Zn Zn Li Li Zn Zn Li Li Zn Zn Li Li Zn Zn Li Li Zn Zn Li Li Zn Zn Li Li Zn Zn Li Li Zn Zn Li Li Zn Zn", "substrate_atoms": 98, "positions_from_the_learned_potential_A": [[2.91, 1.04, 6.68], [2.9, 7.4, 6.7], [2.9, 5.51, 6.76], [1.59, 5.01, 8.08], [4.22, 5.01, 8.08], [0.0, 8.01, 8.55], [2.9, 2.06, 8.06], [4.33, 3.07, 8.16], [4.4, 7.19, 8.08], [1.48, 3.07, 8.16], [1.41, 7.19, 8.08], [2.91, 5.16, 9.64], [5.81, 5.19, 9.48], [5.81, 3.1, 9.46], [2.91, 7.17, 9.59], [2.91, 0.98, 9.59], [5.81, 1.07, 9.67], [4.32, 1.07, 11.06], [1.49, 1.07, 11.06], [2.91, 4.1, 11.04], [5.81, 6.11, 11.03], [1.42, 7.19, 11.0], [1.44, 3.1, 11.05], [4.39, 7.2, 11.0], [4.37, 3.1, 11.05], [0.0, 1.03, 12.49], [2.91, 1.03, 12.49], [2.91, 7.19, 12.5], [5.81, 3.08, 12.5], [5.81, 5.14, 12.5], [2.91, 5.14, 12.5], [1.45, 5.14, 13.95], [4.36, 5.14, 13.95], [0.0, 0.0, 13.95], [2.91, 2.06, 13.95], [4.36, 3.08, 13.95], [4.36, 7.19, 13.95], [1.45, 3.08, 13.95], [1.46, 7.19, 13.95], [2.91, 5.14, 15.4], [5.81, 5.14, 15.4], [5.81, 3.08, 15.4], [2.91, 7.19, 15.4], [2.91, 1.03, 15.41], [5.81, 1.03, 15.41], [4.36, 1.03, 16.86], [1.45, 1.03, 16.86], [2.91, 4.11, 16.86], [0.0, 6.17, 16.86], [1.46, 7.2, 16.86], [1.45, 3.08, 16.86], [4.36, 7.2, 16.86], [4.36, 3.08, 16.86], [5.81, 1.03, 18.31], [2.91, 1.03, 18.31], [2.91, 7.19, 18.31], [0.0, 3.08, 18.31], [0.0, 5.14, 18.31], [2.91, 5.14, 18.31], [1.45, 5.14, 19.76], [4.36, 5.14, 19.76], [0.0, 0.0, 19.76], [2.91, 2.06, 19.76], [4.36, 3.08, 19.76], [4.36, 7.19, 19.76], [1.45, 3.08, 19.76], [1.46, 7.19, 19.76], [2.91, 5.14, 21.21], [0.0, 5.14, 21.21], [0.0, 3.08, 21.22], [2.91, 7.19, 21.22], [2.91, 1.03, 21.22], [0.0, 1.03, 21.22], [4.38, 1.02, 22.66], [1.43, 1.02, 22.67], [2.91, 4.1, 22.63], [5.81, 6.16, 22.68], [1.45, 7.18, 22.67], [1.45, 3.08, 22.69], [4.36, 7.18, 22.68], [4.36, 3.08, 22.69], [5.81, 1.05, 24.14], [2.91, 1.02, 24.1], [2.91, 7.19, 24.11], [0.01, 3.1, 24.13], [5.81, 5.14, 24.17], [2.9, 5.12, 24.08], [1.5, 5.18, 25.52], [4.28, 5.15, 25.52], [5.79, 0.03, 25.72], [2.94, 2.09, 25.48], [4.38, 3.13, 25.63], [4.32, 7.16, 25.6], [1.51, 3.15, 25.65], [1.45, 7.18, 25.56], [2.89, 5.35, 27.08], [2.84, 7.44, 27.0], [2.9, 1.28, 27.07], [1.41, 3.48, 39.4], [5.66, 5.54, 39.4], [2.89, 5.53, 39.18], [4.18, 3.48, 39.18], [4.3, 5.53, 37.05], [2.78, 3.48, 37.05], [5.73, 3.48, 37.18], [1.34, 5.53, 37.19], [1.33, 3.48, 34.98], [5.75, 5.54, 34.98], [2.79, 5.54, 35.0], [4.28, 3.48, 35.0], [4.28, 5.53, 32.92], [2.85, 3.48, 32.9], [5.72, 3.48, 32.81], [1.36, 5.54, 32.88], [1.52, 3.49, 30.77], [5.69, 5.56, 30.74], [2.83, 5.56, 30.84], [4.2, 3.49, 30.67], [4.12, 5.44, 28.5], [2.51, 3.58, 27.55], [0.04, 3.56, 28.89], [1.39, 5.6, 28.69], [1.41, 7.59, 39.4], [5.66, 1.43, 39.4], [2.89, 1.42, 39.18], [4.18, 7.59, 39.18], [4.3, 1.42, 37.05], [2.78, 7.59, 37.05], [5.73, 7.59, 37.18], [1.34, 1.42, 37.19], [1.33, 7.59, 34.98], [5.75, 1.42, 34.98], [2.79, 1.42, 35.0], [4.28, 7.59, 35.0], [4.29, 1.43, 32.95], [2.86, 7.59, 32.76], [5.72, 7.59, 32.7], [1.36, 1.42, 32.87], [1.45, 7.61, 30.48], [5.67, 1.42, 30.73], [2.87, 1.41, 30.88], [4.15, 7.6, 30.31], [0.04, 2.48, 26.64], [4.15, 1.46, 28.46], [0.01, 7.67, 28.43], [1.44, 1.47, 28.78]], "relaxed_positions_A": [[2.91, 1.04, 6.68], [2.9, 7.4, 6.7], [2.9, 5.51, 6.76], [1.59, 5.01, 8.08], [4.22, 5.01, 8.08], [0.0, 8.01, 8.55], [2.9, 2.06, 8.06], [4.33, 3.07, 8.16], [4.4, 7.19, 8.08], [1.48, 3.07, 8.16], [1.41, 7.19, 8.08], [2.91, 5.16, 9.64], [5.81, 5.19, 9.48], [5.81, 3.1, 9.46], [2.91, 7.17, 9.59], [2.91, 0.98, 9.59], [5.81, 1.07, 9.67], [4.32, 1.07, 11.06], [1.49, 1.07, 11.06], [2.91, 4.1, 11.04], [5.81, 6.11, 11.03], [1.42, 7.19, 11.0], [1.44, 3.1, 11.05], [4.39, 7.2, 11.0], [4.37, 3.1, 11.05], [0.0, 1.03, 12.49], [2.91, 1.03, 12.49], [2.91, 7.19, 12.5], [5.81, 3.08, 12.5], [5.81, 5.14, 12.5], [2.91, 5.14, 12.5], [1.45, 5.14, 13.95], [4.36, 5.14, 13.95], [0.0, 0.0, 13.95], [2.91, 2.06, 13.95], [4.36, 3.08, 13.95], [4.36, 7.19, 13.95], [1.45, 3.08, 13.95], [1.46, 7.19, 13.95], [2.91, 5.14, 15.4], [5.81, 5.14, 15.4], [5.81, 3.08, 15.4], [2.91, 7.19, 15.4], [2.91, 1.03, 15.41], [5.81, 1.03, 15.41], [4.36, 1.03, 16.86], [1.45, 1.03, 16.86], [2.91, 4.11, 16.86], [0.0, 6.17, 16.86], [1.46, 7.2, 16.86], [1.45, 3.08, 16.86], [4.36, 7.2, 16.86], [4.36, 3.08, 16.86], [5.81, 1.03, 18.31], [2.91, 1.03, 18.31], [2.91, 7.19, 18.31], [0.0, 3.08, 18.31], [0.0, 5.14, 18.31], [2.91, 5.14, 18.31], [1.45, 5.14, 19.76], [4.36, 5.14, 19.76], [0.0, 0.0, 19.76], [2.91, 2.06, 19.76], [4.36, 3.08, 19.76], [4.36, 7.19, 19.76], [1.45, 3.08, 19.76], [1.46, 7.19, 19.76], [2.91, 5.14, 21.21], [0.0, 5.14, 21.21], [0.0, 3.08, 21.22], [2.91, 7.19, 21.22], [2.91, 1.03, 21.22], [0.0, 1.03, 21.22], [4.38, 1.02, 22.68], [1.43, 1.01, 22.68], [2.91, 4.1, 22.65], [5.81, 6.16, 22.68], [1.45, 7.18, 22.67], [1.45, 3.08, 22.68], [4.36, 7.18, 22.67], [4.36, 3.09, 22.68], [5.81, 1.05, 24.12], [2.91, 1.02, 24.11], [2.9, 7.18, 24.12], [0.01, 3.1, 24.14], [5.8, 5.14, 24.17], [2.9, 5.12, 24.1], [1.5, 5.18, 25.56], [4.28, 5.15, 25.56], [5.79, 0.05, 25.73], [2.93, 2.08, 25.5], [4.36, 3.12, 25.62], [4.32, 7.15, 25.59], [1.5, 3.13, 25.64], [1.45, 7.18, 25.57], [2.88, 5.35, 27.1], [2.86, 7.44, 27.01], [2.9, 1.27, 27.09], [1.43, 3.5, 39.57], [5.67, 5.55, 39.58], [2.91, 5.55, 39.36], [4.2, 3.5, 39.35], [4.32, 5.55, 37.22], [2.79, 3.49, 37.22], [5.75, 3.49, 37.36], [1.36, 5.55, 37.36], [1.34, 3.5, 35.16], [5.77, 5.55, 35.16], [2.81, 5.55, 35.17], [4.3, 3.5, 35.17], [4.28, 5.54, 33.06], [2.87, 3.49, 32.99], [5.74, 3.5, 32.93], [1.4, 5.53, 33.03], [1.51, 3.5, 30.83], [5.73, 5.55, 30.88], [2.83, 5.56, 30.93], [4.25, 3.5, 30.76], [4.12, 5.44, 28.55], [2.57, 3.55, 27.62], [0.01, 3.53, 28.89], [1.41, 5.58, 28.71], [1.43, 7.61, 39.57], [5.67, 1.44, 39.58], [2.91, 1.44, 39.36], [4.2, 7.61, 39.35], [4.32, 1.44, 37.22], [2.79, 7.61, 37.22], [5.75, 7.6, 37.36], [1.36, 1.44, 37.36], [1.34, 7.61, 35.16], [5.77, 1.44, 35.16], [2.81, 1.44, 35.17], [4.3, 7.61, 35.17], [4.3, 1.45, 33.08], [2.87, 7.6, 32.84], [5.75, 7.6, 32.78], [1.4, 1.45, 33.01], [1.47, 7.6, 30.51], [5.7, 1.42, 30.85], [2.87, 1.42, 30.96], [4.19, 7.59, 30.41], [0.02, 2.46, 26.63], [4.14, 1.43, 28.53], [-0.05, 7.59, 28.47], [1.43, 1.4, 28.79]], "largest_force_eV_per_A": 0.036}, "notes_on_the_results": {"warnings": ["Mg₂GeO₄'s bare levels, and so the dipole, are those of its partly filled plane, and may be far from a real surface's. So may the line-up, where the crystals hardly bond.", "The joined cell has rearranged, moving an atom of Li in LiZn by 2.8 Å, and another search could end elsewhere."]}, "run_times": ["structure search with the learned potential PET-MAD and D3 (146 atoms): 418 s on 16 vCPUs (AMD EPYC).", "r²SCAN+rVV10 potentials and edges of a bulk crystal in our DFT code (14 atoms): 4 s on 16 vCPUs (AMD EPYC).", "HSE06 band edges of a bulk crystal in our DFT code (14 atoms): 12 s on 16 vCPUs (AMD EPYC).", "r²SCAN+rVV10 relaxation of a slab in our DFT code, 5 runs (48 to 146 atoms): 55 to 388 s each on 16 vCPUs (AMD EPYC, Intel Xeon).", "r²SCAN+rVV10 single point of a slab in our DFT code, 5 runs (48 to 146 atoms): 63 to 470 s each on 16 vCPUs (AMD EPYC, Intel Xeon)."]}